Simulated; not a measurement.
{"material": "Fm-3m Rh(100) on I23 Bi₁₂GeO₂₀(100)", "family": "metals on semiconductors and insulators", "design": {"substrate": "Bi12GeO20", "film": "Rh", "fit": 1}, "method": "One abrupt interface between two stoichiometric slabs in vacuum, at 0 K, with the film strained to the substrate. Indices are on the axes of each space group's standard setting. Each crystal was relaxed beforehand in r²SCAN+rVV10 in VASP. The learned potential PET-MAD ranked its faces and endings, and with D3 chose the arrangement, and but for magnetic metals and some other magnets set the film's thinning and inner displacements and each slab's far face, which DFT holds as they are. r²SCAN+rVV10 in our DFT code (PAW, 480 eV, dipole correction) relaxed up to 6 Å on each side of the interface, and the same atoms of each slab alone, for up to three pairs of endings. The values are those of the pair with the highest work of separation less the cost of its two cuts, which is the potential's less what the bare slabs gain in DFT. Band edges are those of the unstrained bulk crystals in HSE06, plus any spin–orbit shift from r²SCAN in VASP, lined up by the atoms' potentials in each slab's middle, and followed to the interface along any field there.", "check_against_measurements": {"summary": "The barriers were compared with published measurements on 249 pairs, whatever face was measured and with a pair's two barriers related by its measured gap, and were 0.45 eV off for electrons and 0.53 for holes (root mean square), with the largest misses on wide gaps. Their differences between two substrates under one metal beat predicting none, though for electrons only narrowly without the gaps of over 5 eV, but those between two metals on one substrate didn't: they were 0.44 eV off against 0.38, though 70% of those measured at 0.2 eV or more had the right sign. The works were compared with those of 62 pairs, mostly from liquid drops on ceramics or glass and then raised by 28% (the median by which the solid metals' calculated surface energies exceed their liquids' measured surface tensions), and were 0.76 J/m² too high on average, most of all on nitrides, SiC and diamond, and their differences were worse than predicting none (1.04 against 0.54 J/m²). The dipole is unchecked. Where two metals' barriers were calculated to differ by 0.65 eV or more, the measured difference was typically a third of that, so a ranking of metals is the calculation's, and may not hold in real contacts. The 25 electron barriers that were calculated at 0.6 eV or less, with 1.5 eV or more for holes, were 0.5 eV too low on average. About a fifth of the library was added after this comparison: most of its magnets, ordered alloys and semimetals, every crystal of over 24 atoms, and those with Pr, Nd or a noble gas. Eleven electron barriers with those metals, seven of them Cr's, were then 0.77 eV off, or 0.43 without Cr on BN, which was 2.2 eV too low. Three more were stopped unfinished.", "properties": {"electron barrier": {"bar": "missed, with an error in a change of substrate of 0.63 eV, against a bar of 0.40 and 1.31 for predicting no change", "least_change_taken_as_resolved": "0.65 eV"}, "hole barrier": {"bar": "missed, with an error in a change of substrate of 0.80 eV, against a bar of 0.40 and 1.71 for predicting no change", "least_change_taken_as_resolved": "0.8 eV"}}, "failed": {"a barrier's change between two metals on one substrate": "an error of 0.44 eV, against a bar of 0.40 and 0.38 for predicting no change", "work of separation": "an error in a change of 1.04 J/m², against a bar of 0.45 and 0.54 for predicting no change"}}, "warnings": ["Only those faces of Bi₁₂GeO₂₀ that have small cells were tried, so it may have one of lower energy.", "Nothing tests how far the two crystals would react in time, or whether this interface could be grown. Other faces, endings or oxygen contents can give very different values."], "caution": "Some of these results are doubtful; see the notes after them.", "substrate": {"formula": "Bi12GeO20", "space_group": "I23", "lattice_lengths_A": [10.113, 10.113, 10.113], "face": "(100)", "cells_in_the_ending": 1, "outer_planes_before_relaxing": "O₂, Bi₄O₂ at 0.5 Å, O₄ at 1.2 Å, Bi₄O₂ at 1.8 Å", "on_the_relaxed_bare_face": "each element's outermost atom lies at a depth of 0.0 Å for O, 0.5 Å for Bi and 3.6 Å for Ge", "r2scan_rvv10_gap_without_spin_orbit_coupling_eV": 2.82, "spin_orbit_coupling_included": true, "bare_ionisation_energy_eV": 6.16}, "film": {"formula": "Rh", "space_group": "Fm-3m", "lattice_lengths_A": [3.795, 3.795, 3.795], "face": "(100)", "cells_in_the_ending": 1, "outer_planes_before_relaxing": "Rh, Rh at 1.9 Å", "note": "The lattice lengths are the unstrained crystal's, and the bare levels the strained film's.", "bare_work_function_eV": 5.16}, "fit": "13 cells of Rh(100) on 1 of Bi₁₂GeO₂₀(100), with [05-1] along [001], in 102.3 Å² and 223 atoms; the film is strained by +4.5% and +4.5% in the plane and −4.0% along its normal", "values": {"hole_barrier_eV": 2.29, "work_of_separation_J_per_m2": 1.69, "shortest_distance_across_A": 1.97, "interface_dipole_eV": 1.29}, "standard_errors": {"work_of_separation_J_per_m2": 0.01, "hole_barrier_eV": 0.12, "interface_dipole_eV": 0.37, "shortest_distance_across_A": 0.02}, "definitions": {"hole_barrier_eV": "The Fermi level less the substrate's valence edge.", "work_of_separation_J_per_m2": "The energy to part the interface into two relaxed slabs, with the film still strained.", "shortest_distance_across_A": "The shortest distance between an atom of the substrate and one of the film.", "interface_dipole_eV": "How far joining raises the film's levels against the substrate's, from where a common vacuum level puts them.", "standard_errors": "Rough allowances for tied endings, a field in a slab, charge in r²SCAN's bands or a semimetal's gap on the k-mesh. They aren't statistical, and leave out the method's own error."}, "search": ["the learned potential PET-MAD, with D3's dispersion, relaxed 32 placings of 2 pairs of endings, and has a work of separation of 1.60 J/m² for this one", "Bi₁₂GeO₂₀ ends, before relaxing and in one cell of its face, in O₂, Bi₄O₂ at 0.5 Å, O₄ at 1.2 Å, Bi₄O₂ at 1.8 Å"], "bonding": "shortest distance across 1.97 Å (Rh–O, the film's atom first); contacts within 1.17 times their covalent radii and 0.7 Å of both atoms' shortest: Rh–O 7.8 per nm² at 1.97–2.23 Å, Rh–Bi 7.8 per nm² at 2.62–2.90 Å", "structure": {"cell_A": [[10.113, 0.0, 0.0], [0.0, 10.113, 0.0], [0.0, 0.0, 46.08]], "symbols": "O O Bi Bi O O Ge O O Bi Bi O O O O Bi Bi Bi Bi O O O O O O O O Bi Bi Bi Bi O O O O Bi Bi O O Ge O O Bi Bi O O O O Bi Bi Bi Bi O O O O O O O O Bi Bi Bi Bi O O O O Bi Bi O O Ge O O Bi Bi O O O O Bi Bi Bi Bi O O O O O O O O Bi Bi Bi Bi O O O O Bi Bi O O Ge O O Bi Bi O O O O Bi Bi Bi Bi O O O O O O O O Bi Bi Bi Bi O O Rh Rh Rh Rh Rh Rh Rh Rh Rh Rh Rh Rh Rh Rh Rh Rh Rh Rh Rh Rh Rh Rh Rh Rh Rh Rh Rh Rh Rh Rh Rh Rh Rh Rh Rh Rh Rh Rh Rh Rh Rh Rh Rh Rh Rh Rh Rh Rh Rh Rh Rh Rh Rh Rh Rh Rh Rh Rh Rh Rh Rh Rh Rh Rh Rh Rh Rh Rh Rh Rh Rh Rh Rh Rh Rh Rh Rh Rh Rh Rh Rh Rh Rh Rh Rh Rh Rh Rh Rh Rh Rh", "substrate_atoms": 132, "positions_from_the_learned_potential_A": [[8.97, 1.0, 7.03], [1.14, 9.11, 7.04], [8.58, 6.89, 8.25], [1.54, 3.21, 8.25], [6.22, 2.24, 7.93], [3.9, 7.87, 7.93], [0.0, 10.11, 7.87], [3.36, 2.31, 8.44], [6.75, 7.79, 8.44], [1.97, 7.25, 7.86], [8.15, 2.86, 7.87], [9.19, 9.02, 8.94], [0.92, 1.1, 8.94], [2.46, 5.1, 9.1], [7.65, 5.0, 9.1], [3.31, 10.02, 9.56], [6.8, 0.09, 9.56], [4.95, 3.21, 9.51], [5.17, 6.89, 9.52], [1.92, 8.06, 9.84], [8.2, 2.05, 9.85], [9.6, 6.61, 10.19], [0.51, 3.51, 10.18], [4.98, 8.79, 10.43], [5.13, 1.32, 10.43], [6.86, 6.84, 11.14], [3.25, 3.27, 11.14], [9.95, 1.7, 11.11], [0.16, 8.41, 11.11], [8.11, 5.15, 11.16], [2.0, 4.96, 11.16], [7.62, 9.94, 11.51], [2.49, 0.17, 11.51], [3.97, 6.05, 11.92], [6.15, 4.06, 11.92], [3.29, 1.82, 12.76], [6.83, 8.29, 12.76], [1.35, 7.56, 12.79], [8.76, 2.56, 12.79], [5.06, 5.06, 12.91], [8.76, 7.56, 13.04], [1.35, 2.56, 13.04], [6.83, 1.82, 13.07], [3.29, 8.29, 13.07], [4.03, 4.03, 13.94], [6.08, 6.08, 13.94], [7.61, 0.12, 14.26], [2.5, 9.99, 14.26], [8.29, 4.9, 14.68], [1.82, 5.21, 14.68], [9.96, 8.34, 14.74], [0.15, 1.77, 14.74], [7.04, 3.08, 14.89], [3.08, 7.04, 14.89], [4.93, 1.35, 15.41], [5.18, 8.76, 15.41], [9.99, 3.71, 15.47], [0.12, 6.4, 15.47], [1.98, 1.98, 15.99], [8.13, 8.13, 15.99], [4.9, 6.83, 16.15], [5.21, 3.29, 16.15], [3.23, 0.15, 16.2], [6.88, 9.96, 16.2], [2.56, 4.93, 16.62], [7.56, 5.18, 16.62], [9.09, 1.02, 16.95], [1.02, 9.09, 16.95], [8.34, 6.88, 17.82], [1.77, 3.23, 17.82], [6.4, 2.5, 17.85], [3.71, 7.61, 17.85], [0.0, 0.0, 17.97], [3.71, 2.5, 18.09], [6.4, 7.61, 18.09], [1.77, 6.88, 18.12], [8.34, 3.23, 18.12], [9.09, 9.09, 18.99], [1.02, 1.02, 18.99], [2.56, 5.18, 19.32], [7.56, 4.93, 19.32], [3.23, 9.96, 19.74], [6.88, 0.15, 19.74], [4.9, 3.29, 19.8], [5.21, 6.83, 19.8], [1.98, 8.13, 19.95], [8.13, 1.98, 19.95], [9.99, 6.4, 20.47], [0.12, 3.71, 20.47], [4.93, 8.76, 20.53], [5.18, 1.35, 20.53], [7.04, 7.04, 21.05], [3.08, 3.08, 21.05], [9.96, 1.77, 21.2], [0.15, 8.34, 21.2], [8.29, 5.21, 21.26], [1.82, 4.9, 21.26], [7.69, 9.97, 21.65], [2.44, 0.16, 21.66], [4.05, 6.1, 21.99], [6.05, 4.01, 21.95], [3.29, 1.79, 22.88], [6.83, 8.3, 22.86], [1.32, 7.5, 22.9], [8.8, 2.6, 22.89], [5.09, 5.07, 22.96], [8.72, 7.56, 23.43], [1.44, 2.6, 23.51], [6.89, 1.8, 23.07], [3.24, 8.29, 23.07], [4.02, 4.17, 24.05], [6.24, 6.04, 23.9], [7.76, 0.21, 24.32], [2.41, 9.98, 24.29], [8.37, 4.67, 24.86], [1.92, 5.49, 25.03], [9.79, 8.41, 25.09], [0.36, 1.69, 25.14], [6.9, 3.1, 24.9], [3.24, 7.14, 24.96], [4.77, 1.3, 25.21], [5.38, 8.78, 25.19], [9.77, 3.46, 26.1], [0.27, 6.59, 26.06], [2.03, 1.57, 26.62], [8.09, 8.47, 26.42], [5.39, 6.77, 26.06], [4.96, 3.27, 26.03], [3.37, 9.91, 26.2], [6.72, 0.09, 26.18], [2.91, 5.0, 26.81], [7.37, 5.48, 26.48], [4.84, 10.01, 39.05], [5.23, 1.84, 37.36], [5.62, 3.79, 35.53], [5.23, 1.84, 33.72], [5.65, 3.8, 31.87], [5.16, 1.84, 30.13], [5.68, 3.79, 28.52], [8.73, 9.24, 39.05], [9.12, 1.07, 37.36], [9.51, 3.01, 35.53], [9.12, 1.07, 33.72], [9.53, 3.02, 31.91], [9.17, 1.06, 30.01], [9.52, 3.03, 28.2], [6.4, 7.68, 39.05], [6.79, 9.62, 37.36], [7.18, 1.45, 35.53], [6.79, 9.62, 33.72], [7.2, 1.48, 31.9], [6.86, 9.68, 30.12], [7.18, 1.54, 28.38], [2.51, 8.46, 39.05], [2.9, 0.29, 37.36], [3.29, 2.23, 35.53], [2.9, 0.29, 33.72], [3.23, 2.2, 31.9], [2.86, 0.27, 30.1], [3.33, 2.24, 28.32], [0.18, 6.9, 39.05], [0.56, 8.85, 37.36], [0.95, 0.68, 35.53], [0.57, 8.84, 33.72], [0.94, 0.66, 31.9], [0.56, 8.86, 30.03], [0.92, 0.68, 28.24], [7.96, 5.35, 39.05], [8.34, 7.29, 37.36], [8.73, 9.23, 35.53], [8.35, 7.29, 33.72], [8.76, 9.24, 31.9], [8.42, 7.27, 30.06], [8.79, 9.2, 28.28], [5.62, 3.79, 39.05], [6.01, 5.73, 37.36], [6.4, 7.68, 35.53], [6.01, 5.73, 33.72], [6.43, 7.72, 31.89], [5.98, 5.79, 30.13], [6.39, 7.73, 28.43], [4.07, 6.12, 39.05], [4.45, 8.07, 37.36], [4.84, 10.01, 35.53], [4.46, 8.07, 33.72], [4.85, 10.0, 31.88], [4.44, 7.98, 30.09], [4.88, 10.0, 28.45], [1.73, 4.57, 39.05], [2.12, 6.51, 37.36], [2.51, 8.46, 35.53], [2.12, 6.51, 33.72], [2.51, 8.44, 31.88], [2.04, 6.52, 30.1], [2.5, 8.44, 28.34], [9.51, 3.01, 39.05], [9.9, 4.96, 37.36], [0.18, 6.9, 35.53], [9.9, 4.96, 33.72], [0.17, 6.89, 31.91], [9.9, 4.96, 30.03], [0.22, 6.88, 28.21], [7.18, 1.46, 39.05], [7.56, 3.4, 37.36], [7.96, 5.34, 35.53], [7.57, 3.4, 33.72], [7.94, 5.37, 31.91], [7.7, 3.4, 30.09], [7.92, 5.36, 28.37], [3.29, 2.23, 39.05], [3.68, 4.18, 37.36], [4.07, 6.12, 35.53], [3.68, 4.18, 33.72], [4.03, 6.1, 31.9], [3.65, 4.12, 30.14], [4.01, 6.1, 28.34], [0.96, 0.68, 39.05], [1.34, 2.62, 37.36], [1.73, 4.57, 35.53], [1.34, 2.62, 33.72], [1.73, 4.55, 31.9], [1.28, 2.63, 30.07], [1.72, 4.53, 28.38]], "relaxed_positions_A": [[8.97, 1.0, 7.03], [1.14, 9.11, 7.04], [8.58, 6.89, 8.25], [1.54, 3.21, 8.25], [6.22, 2.24, 7.93], [3.9, 7.87, 7.93], [0.0, 10.11, 7.87], [3.36, 2.31, 8.44], [6.75, 7.79, 8.44], [1.97, 7.25, 7.86], [8.15, 2.86, 7.87], [9.19, 9.02, 8.94], [0.92, 1.1, 8.94], [2.46, 5.1, 9.1], [7.65, 5.0, 9.1], [3.31, 10.02, 9.56], [6.8, 0.09, 9.56], [4.95, 3.21, 9.51], [5.17, 6.89, 9.52], [1.92, 8.06, 9.84], [8.2, 2.05, 9.85], [9.6, 6.61, 10.19], [0.51, 3.51, 10.18], [4.98, 8.79, 10.43], [5.13, 1.32, 10.43], [6.86, 6.84, 11.14], [3.25, 3.27, 11.14], [9.95, 1.7, 11.11], [0.16, 8.41, 11.11], [8.11, 5.15, 11.16], [2.0, 4.96, 11.16], [7.62, 9.94, 11.51], [2.49, 0.17, 11.51], [3.97, 6.05, 11.92], [6.15, 4.06, 11.92], [3.29, 1.82, 12.76], [6.83, 8.29, 12.76], [1.35, 7.56, 12.79], [8.76, 2.56, 12.79], [5.06, 5.06, 12.91], [8.76, 7.56, 13.04], [1.35, 2.56, 13.04], [6.83, 1.82, 13.07], [3.29, 8.29, 13.07], [4.03, 4.03, 13.94], [6.08, 6.08, 13.94], [7.61, 0.12, 14.26], [2.5, 9.99, 14.26], [8.29, 4.9, 14.68], [1.82, 5.21, 14.68], [9.96, 8.34, 14.74], [0.15, 1.77, 14.74], [7.04, 3.08, 14.89], [3.08, 7.04, 14.89], [4.93, 1.35, 15.41], [5.18, 8.76, 15.41], [9.99, 3.71, 15.47], [0.12, 6.4, 15.47], [1.98, 1.98, 15.99], [8.13, 8.13, 15.99], [4.9, 6.83, 16.15], [5.21, 3.29, 16.15], [3.23, 0.15, 16.2], [6.88, 9.96, 16.2], [2.56, 4.93, 16.62], [7.56, 5.18, 16.62], [9.09, 1.02, 16.95], [1.02, 9.09, 16.95], [8.34, 6.88, 17.82], [1.77, 3.23, 17.82], [6.4, 2.5, 17.85], [3.71, 7.61, 17.85], [0.0, 0.0, 17.97], [3.71, 2.5, 18.09], [6.4, 7.61, 18.09], [1.77, 6.88, 18.12], [8.34, 3.23, 18.12], [9.09, 9.09, 18.99], [1.02, 1.02, 18.99], [2.56, 5.18, 19.32], [7.56, 4.93, 19.32], [3.23, 9.96, 19.74], [6.88, 0.15, 19.74], [4.9, 3.29, 19.8], [5.21, 6.83, 19.8], [1.98, 8.13, 19.95], [8.13, 1.98, 19.95], [9.99, 6.4, 20.47], [0.12, 3.71, 20.47], [4.93, 8.76, 20.53], [5.18, 1.35, 20.53], [7.04, 7.04, 21.05], [3.08, 3.08, 21.05], [9.96, 1.77, 21.2], [0.15, 8.34, 21.2], [8.29, 5.21, 21.26], [1.82, 4.9, 21.26], [7.68, 9.96, 21.64], [2.44, 0.17, 21.64], [4.09, 6.14, 21.93], [6.03, 3.98, 21.9], [3.3, 1.81, 22.89], [6.83, 8.28, 22.86], [1.34, 7.5, 22.86], [8.79, 2.6, 22.88], [5.09, 5.07, 22.91], [8.74, 7.58, 23.39], [1.42, 2.58, 23.47], [6.88, 1.8, 23.09], [3.24, 8.31, 23.06], [3.94, 4.18, 23.92], [6.31, 5.99, 23.8], [7.76, 0.21, 24.34], [2.4, 9.99, 24.3], [8.36, 4.65, 24.82], [1.91, 5.51, 24.99], [9.77, 8.41, 25.09], [0.36, 1.7, 25.13], [6.9, 3.1, 24.9], [3.22, 7.15, 24.93], [4.8, 1.29, 25.24], [5.38, 8.79, 25.21], [9.8, 3.48, 26.08], [0.25, 6.59, 26.04], [2.01, 1.53, 26.63], [8.07, 8.47, 26.41], [5.43, 6.75, 26.07], [4.89, 3.3, 26.06], [3.36, 9.87, 26.2], [6.7, 0.11, 26.19], [2.89, 5.03, 26.8], [7.42, 5.52, 26.44], [4.84, 9.99, 39.05], [5.23, 1.82, 37.36], [5.62, 3.76, 35.54], [5.23, 1.82, 33.72], [5.63, 3.77, 31.88], [5.16, 1.79, 30.14], [5.67, 3.74, 28.53], [8.73, 9.21, 39.05], [9.12, 1.04, 37.36], [9.51, 2.99, 35.54], [9.12, 1.04, 33.72], [9.54, 2.99, 31.92], [9.17, 1.04, 30.05], [9.51, 3.02, 28.2], [6.4, 7.66, 39.05], [6.78, 9.6, 37.36], [7.17, 1.43, 35.54], [6.78, 9.6, 33.72], [7.19, 1.45, 31.9], [6.86, 9.65, 30.11], [7.19, 1.51, 28.38], [2.51, 8.43, 39.05], [2.89, 0.27, 37.36], [3.28, 2.21, 35.54], [2.89, 0.26, 33.72], [3.24, 2.2, 31.92], [2.87, 0.27, 30.09], [3.34, 2.25, 28.26], [0.17, 6.88, 39.05], [0.56, 8.82, 37.36], [0.95, 0.65, 35.54], [0.56, 8.82, 33.72], [0.95, 0.65, 31.9], [0.56, 8.85, 30.06], [0.88, 0.63, 28.21], [7.95, 5.32, 39.05], [8.34, 7.27, 37.36], [8.73, 9.21, 35.54], [8.34, 7.27, 33.72], [8.75, 9.21, 31.9], [8.41, 7.24, 30.06], [8.8, 9.18, 28.26], [5.62, 3.77, 39.05], [6.0, 5.71, 37.36], [6.39, 7.65, 35.54], [6.01, 5.71, 33.72], [6.42, 7.68, 31.89], [5.97, 5.76, 30.14], [6.35, 7.67, 28.44], [4.06, 6.1, 39.05], [4.45, 8.04, 37.36], [4.84, 9.99, 35.54], [4.45, 8.04, 33.72], [4.85, 9.96, 31.89], [4.41, 7.96, 30.11], [4.88, 9.96, 28.43], [1.73, 4.54, 39.05], [2.11, 6.49, 37.36], [2.51, 8.43, 35.54], [2.12, 6.49, 33.72], [2.5, 8.44, 31.89], [2.06, 6.5, 30.1], [2.49, 8.43, 28.34], [9.51, 2.99, 39.05], [9.89, 4.93, 37.36], [0.17, 6.88, 35.54], [9.9, 4.93, 33.72], [0.17, 6.87, 31.91], [9.9, 4.96, 30.04], [0.23, 6.87, 28.2], [7.17, 1.43, 39.05], [7.56, 3.38, 37.36], [7.95, 5.32, 35.54], [7.56, 3.38, 33.72], [7.93, 5.33, 31.9], [7.69, 3.36, 30.1], [7.88, 5.3, 28.35], [3.28, 2.21, 39.05], [3.67, 4.16, 37.36], [4.06, 6.1, 35.54], [3.67, 4.15, 33.72], [4.03, 6.07, 31.91], [3.63, 4.09, 30.12], [4.03, 6.11, 28.31], [0.95, 0.66, 39.05], [1.34, 2.6, 37.36], [1.73, 4.54, 35.54], [1.34, 2.6, 33.72], [1.71, 4.55, 31.9], [1.3, 2.61, 30.06], [1.69, 4.51, 28.34]], "largest_force_eV_per_A": 0.059}, "notes_on_the_results": {"known_limit": "Against measurements of liquid metals on crystals with a gap, this method's works of separation did worse than predicting no change. They are those of ideal, clean faces, and can be many times the measured ones, above all on diamond, SiC and nitrides. "}, "run_times": ["structure search with the learned potential PET-MAD and D3 (223 atoms): 844 s on 16 vCPUs (AMD EPYC).", "r²SCAN+rVV10 potentials and edges of a bulk crystal in our DFT code (33 atoms): 10 s on 16 vCPUs (AMD EPYC).", "HSE06 band edges of a bulk crystal in our DFT code (33 atoms): 19 s on 60 vCPUs (AMD EPYC).", "r²SCAN+rVV10 relaxation of a slab in our DFT code, 5 runs (91 to 223 atoms): 58 to 1,314 s each on 16 vCPUs (AMD EPYC, Intel Xeon).", "r²SCAN+rVV10 single point of a slab in our DFT code, 2 runs (223 atoms): 664 to 739 s each on 60 vCPUs (Intel Xeon).", "r²SCAN+rVV10 single point of a slab in our DFT code, 3 runs (91 to 132 atoms): 48 to 347 s each on 16 vCPUs (AMD EPYC, Intel Xeon)."]}